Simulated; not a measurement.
{"film": "amorphous In–Ga–Zn oxide (In:Ga:Zn = 4:1:1)", "defect": "one added F", "series": "Added F atoms in amorphous In–Ga–Zn oxide (In:Ga:Zn = 4:1:1), from site to site", "method": "Plane-wave PAW DFT in our DFT code, at the one k-point (¼, ¼, ¼) and at the film's own fixed lattice. r²SCAN found the structures, with the middle of a smooth cutoff at 330 eV in the searches and then at 540 eV. HSE06, DD-PBE0 and HISS are single points at those structures, at 510 eV. DD-PBE0 has 1/ε∞ = 0.257 of exact exchange, by the film's calculated ε∞, and HISS is a double range-separated hybrid. An even number of electrons was relaxed without spin, and then tested for a lower magnetic state in r²SCAN, but not in the hybrids. \"HSE06, relaxed\" is no single point, but has each structure converged again in HSE06. At each charge DFT relaxed starting structures about the site. Where a first round of those gave a form of the wanted sort, with an even number of electrons, a learned potential proposed more. The lowest form of that sort was taken, which needn't be the lowest in the cell. Where hops were searched, it then settled, step by step, into any lower minimum that it reaches with its charge kept, either over less than 0.2 eV or, if that minimum is no hop away, by a way no higher than its lowest hop. The film wasn't annealed about it. Only the ion F⁻ was searched, between the film's atoms or in the place of an O that it pushes out. The first starts lay within about 3.5 Å of the chosen O, and were followed wherever they relaxed to. A hop moves the defect by over 1.5 Å, or changes which anions are bonded to each other. It keeps its charge all the way, and in r²SCAN has a barrier back of at least 0.15 eV. Ways on which the charge leaves for a band weren't aimed at, and don't count. A move of under 2.5 Å counts only if the ion both loses a metal and gains one. Changing places with an O was hardly searched. A hop may only cross the void that it's in, and leaving that can take several times as much, so the lowest doesn't show how mobile it is. A hop's barrier is r²SCAN's highest saddle over the start, with no zero-point energy or correction for images. Where it has several, those within 0.1 eV of that one were tested too, and some lower ones, as where its prefactor is large. Its rate adds the waiting time over any of them that lengthens the wait by a quarter or more in some method. An untested one may still be the slowest. A rate is along that one way, and counts no time in any minimum but the start. A hop's end may fall further. A single hop may be undone, so these aren't the activation energies of diffusion. Climbing-image nudged elastic bands (NEBs) ran towards the likeliest neighbouring minima. A saddle was sought at each hump, and any that converged was relaxed down both sides, until saddles, or NEBs with no hump, joined the two ends, or a few rounds had run. The lowest hops found are given, with each sort of end in turn. Rates are from harmonic transition-state theory with quantum modes and no thermal expansion, times Skodje and Truhlar's tunnelling factor for a parabolic barrier. A prefactor is one saddle's rate divided by exp(−barrier/kT), so it includes the zero-point energy, which the barrier leaves out. Every method's rate has r²SCAN's prefactor, in which any other mode within 15 cm⁻¹ of zero counts as 15. The modes are the whole cell's, at the lower cutoff. Structures and charges are r²SCAN's. A way that was still unjoined after a few rounds of NEBs was dropped, unless those put it under every joined hop, in which case more were run. In, Ga and Zn count as bonded to O, F or N within 2.65, 2.35 and 2.5 Å, and to Cl within 0.35 more. Two anions are bonded within 2.1 Å, or 2.3 with Cl. A metal's count of O leaves out an added O₂. Its bond to O is broken or made if it passes that length by 0.15 Å on both sides.", "film's_making": "The film is modelled by 7 cubic, periodic and stoichiometric cells of 174 atoms, with no surface and no hydrogen of their own. A learned potential cooled each from a melt, at 10 K/ps from 1,900 to 700 K, at no pressure. 1 more of this film's cells was dropped for beginning to crystallise. r²SCAN relaxed the cells to zero pressure, though a cube keeps a shear stress of about 1 GPa, and aged them: it put a vacancy (neutral, and +2) or a proton at each O, or a hydride beside each metal atom, relaxed, undid that and relaxed again, and kept any form that was over 0.04 eV lower with no O–O or metal–metal bond. A wider search can still find lower ones. A sputtered or ALD film isn't made so, and its structure may differ.", "known_errors": "At 14 sites of seven such defects in two compositions, r²SCAN's search was repeated with about twice the starts and paths. Two, of F and Cl in an O's place, found lower starts and hadn't ended. Of the others' 14 lowest barriers, eight stayed within 0.05 eV, and six fell, by 3 to 23%, so a lower hop is often missed. Converged again in cells four times as large, in r²SCAN at the lower cutoff, 13 barriers moved by 0.06 eV (root mean square; 4% of their mean), and one of them by about 20%. Another, which moves 26 atoms, didn't converge there. At the same structures, 94 r²SCAN barriers, none of them O₂'s, differed in VASP by 0.05 eV (root mean square; 4% of their mean), and the oxide ion's by 9%. Against the RPA at the same structures, 131 barriers of F, Cl, N₂ and the oxide ion differed by 8% in r²SCAN, 4% in HSE06, 5% in DD-PBE0 and 14% in HISS (root mean squares, over their mean of 1.3 eV). These defects' prefactors weren't tested, and nor was the harmonic approximation.", "lab_check": "We know of no measured barrier or rate that is surely this defect's, so these values are unchecked.", "cell": {"atoms": "In48 Ga12 Zn12 O102", "side_Å": 13.24, "film's_density_g/cm³": 6.37}, "site": "cell 7, site 106, an O that was chosen at random, apart from its cell's others", "charges": [{"charge": "−1", "start": {"it_is": "a fluoride ion", "its_anions": [{"atom": "F", "its_metals_(and_how_many_O_each_has)": "In at 2.11 Å (5 O), In at 2.15 Å (5 O), In at 2.64 Å (4 O)", "Bader_charge_e": -0.8}]}, "search": "21 relaxations at neighbouring places, 24 NEBs and 31 saddles, some of which may be the same", "hops": [{"hop": "F moves to another place", "its_move_Å": 2.66, "its_metals": {"kept": "In", "lost": "In2", "gained": "In2Ga"}, "saddles_on_the_way": 1, "film's_change": {"furthest_move": "F by 2.66 Å", "move_over_0.5_Å": "1 F, 4 O, 1 Zn and 1 Ga", "bonds_broken": "1 In–O, 2 Ga–O and 1 Zn–O", "bonds_made": "3 In–O, 2 Ga–O and 1 Zn–O"}, "saddle": {"its_unstable_mode_moves_most": "F", "its_anions": [{"atom": "F", "its_metals_(and_how_many_O_each_has)": "In at 2.22 Å (4 O), In at 2.30 Å (5 O)", "Bader_charge_e": -0.81}], "atoms_within_3.5_Å_of_the_moving_F_xyz": "F 0.00 0.00 0.00; In -1.39 -0.25 -1.72; In 1.93 -0.58 -1.12; O 0.51 0.52 -2.38; O 1.22 -2.37 -0.44; In -0.55 -2.55 0.82; O -2.17 -1.70 -0.44; O 0.87 1.65 2.15; O -0.62 -1.23 2.51; O -1.43 2.55 -0.12; O 2.64 1.39 -0.66; Ga -0.28 2.81 1.29; In 0.90 2.54 -1.62", "imaginary_wavenumber_cm⁻¹": 35}, "end": {"it_is": "a fluoride ion", "its_anions": [{"atom": "F", "its_metals_(and_how_many_O_each_has)": "Ga at 2.00 Å (5 O), In at 2.40 Å (5 O), In at 2.46 Å (5 O), In at 2.53 Å (5 O)", "Bader_charge_e": -0.81}]}, "end_over_the_start_eV": {"r²SCAN": 0.01, "HSE06": 0.09, "DD-PBE0": 0.11, "HISS": 0.25, "HSE06, relaxed": 0.12}, "barrier_eV": {"r²SCAN": 0.65, "HSE06": 0.62, "DD-PBE0": 0.63, "HISS": 0.66}, "barrier's_range_across_methods": {"eV": 0.04, "percent_of_their_mean": 6}, "zero-point_change_eV": -0.02, "rates": {"100 °C": {"prefactor_THz": 5.6, "log10_of_the_rate_per_second": {"r²SCAN": 4.0, "HSE06": 4.4, "DD-PBE0": 4.3, "HISS": 3.8}, "range_in_decades": 0.5}, "250 °C": {"prefactor_THz": 5.4, "log10_of_the_rate_per_second": {"r²SCAN": 6.5, "HSE06": 6.7, "DD-PBE0": 6.7, "HISS": 6.4}, "range_in_decades": 0.4}, "400 °C": {"prefactor_THz": 5.3, "log10_of_the_rate_per_second": {"r²SCAN": 7.9, "HSE06": 8.1, "DD-PBE0": 8.0, "HISS": 7.8}, "range_in_decades": 0.3}}, "notes": ["At the saddle, a run in relaxed HSE06 failed."]}, {"hop": "F moves to another place", "its_move_Å": 1.93, "its_metals": {"kept": "In", "lost": "In2", "gained": "In2"}, "saddles_on_the_way": 1, "film's_change": {"furthest_move": "F by 1.93 Å", "move_over_0.5_Å": "1 F, 5 O and 1 Ga", "bonds_broken": "1 Ga–O", "bonds_made": "1 In–O and 1 Ga–O"}, "saddle": {"its_unstable_mode_moves_most": "F", "its_anions": [{"atom": "F", "its_metals_(and_how_many_O_each_has)": "In at 2.10 Å (5 O)", "Bader_charge_e": -0.82}], "atoms_within_3.5_Å_of_the_moving_F_xyz": "F 0.00 0.00 0.00; In 1.29 -0.44 -1.60; O 0.80 -2.36 -0.98; O 0.23 1.97 1.84; O -1.36 -1.12 2.06; In -1.16 -2.44 0.36; O 1.96 1.60 -1.19; O -0.26 0.61 -2.73; In 1.96 2.05 0.79; O -1.98 2.14 -0.59; In -0.21 0.32 3.01; In -2.23 0.00 -2.21; Ga -0.99 2.87 0.79; O -2.73 -1.47 -0.85; O 3.07 -1.06 -0.55; In 0.08 2.67 -2.11", "imaginary_wavenumber_cm⁻¹": 95}, "end": {"it_is": "a fluoride ion", "its_anions": [{"atom": "F", "its_metals_(and_how_many_O_each_has)": "In at 2.21 Å (4 O), In at 2.22 Å (5 O), In at 2.53 Å (5 O)", "Bader_charge_e": -0.81}]}, "end_over_the_start_eV": {"r²SCAN": 0.54, "HSE06": 0.57, "DD-PBE0": 0.58, "HISS": 0.66}, "barrier_eV": {"r²SCAN": 0.8, "HSE06": 0.8, "DD-PBE0": 0.8, "HISS": 0.87, "HSE06, relaxed": 0.8}, "barrier's_range_across_methods": {"eV": 0.08, "percent_of_their_mean": 10}, "zero-point_change_eV": -0.04, "rates": {"100 °C": {"prefactor_THz": 170.0, "log10_of_the_rate_per_second": {"r²SCAN": 3.4, "HSE06": 3.5, "DD-PBE0": 3.4, "HISS": 2.4, "HSE06, relaxed": 3.4}, "range_in_decades": 1.1}, "250 °C": {"prefactor_THz": 160.0, "log10_of_the_rate_per_second": {"r²SCAN": 6.5, "HSE06": 6.5, "DD-PBE0": 6.4, "HISS": 5.8, "HSE06, relaxed": 6.5}, "range_in_decades": 0.8}, "400 °C": {"prefactor_THz": 150.0, "log10_of_the_rate_per_second": {"r²SCAN": 8.2, "HSE06": 8.2, "DD-PBE0": 8.2, "HISS": 7.6, "HSE06, relaxed": 8.2}, "range_in_decades": 0.6}}, "notes": ["At the end, relaxing in HSE06 led to another structure, with a move of 0.8 Å, so that has no value."]}], "barriers_of_the_other_hops_that_were_found,_in_r²SCAN_at_the_lower_cutoff_eV": [1.32, 1.44, 1.77, 2.45]}], "note_on_the_runs": "A run of rough relaxations has up to four, with the time of all and the steps of the longest.", "run_times": ["rough r²SCAN relaxations of a search, in our DFT code, 6 runs (175 atoms): 173 to 2,350 s each on 4 vCPUs (AMD EPYC, Intel Xeon).", "rough r²SCAN bands, with their saddles and descents, in our DFT code, 24 runs (175 atoms): 646 to 8,502 s each on 4 vCPUs (AMD EPYC, Intel Xeon).", "r²SCAN saddle search and single point, in our DFT code, 2 runs (175 atoms): 371 to 584 s each on 8 vCPUs (Intel Xeon).", "single points in HSE06, DD-PBE0, HISS, with the search for lower states, in our DFT code, 4 runs (175 atoms): 43 to 57 s each on one H100.", "r²SCAN relaxation and single point, in our DFT code, 2 runs (175 atoms): 497 to 744 s each on 8 vCPUs (Intel Xeon).", "HSE06 relaxation and single point, in our DFT code, 2 runs (175 atoms): 26 to 38 s each on one H100.", "the whole cell's rough r²SCAN force constants, by finite differences, in our DFT code, 3 runs (175 atoms): 234 to 252 s each on one H100.", "HSE06 saddle search and single point, in our DFT code (175 atoms): 31 s on one H100."]}